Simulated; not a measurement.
{"formula": "Mg4P6N12Se", "space_group": "I-43m", "property": "dielectric response", "method": {"name": "r²SCAN perturbation theory, at 0 K", "program": "dft", "known_error": "In our tests against measurements, in r²SCAN, electronic permittivities of main-group and closed-shell compounds were typically 4% too high (65 crystals), and static ones under 20 were 4% off (85, mostly measured at room temperature)."}, "notes": ["The indices and the reflectance, at normal incidence, hold well below the gap and above the vibrations, and the polarisability is by Clausius and Mossotti's relation.", "Tensors have x along a and y in the plane of a and b, and a Born tensor is that of the atom at its site's listed position, with a row for each direction of the field.", "The listed frequencies are harmonic, at Γ and transverse, with each degenerate set given once. Stability away from Γ wasn't calculated.", "The static permittivity is for a cell that keeps its shape, so it leaves out any part from a piezoelectric strain.", "The remaining notes are on the crystal's structure and ground state.", "The gap in r²SCAN is typically 20 to 30% too narrow, by our tests."], "values": {"static_permittivity": 7.5, "electronic_permittivity": 3.75, "ionic_permittivity": 3.74, "refractive_index": 1.94, "principal_refractive_indices": [1.937, 1.937, 1.937], "birefringence": 0.0, "reflectance_below_the_gap": 0.102, "electronic_polarisability_Å3_per_formula_unit": 33.0, "static_permittivity_tensor": [[7.5, 0, 0], [0, 7.5, 0], [0, 0, 7.5]], "electronic_permittivity_tensor": [[3.75, 0, 0], [0, 3.75, 0], [0, 0, 3.75]], "born_charges_e": [{"site": "Mg", "mean": 2.0, "tensor": [[2.0, 0.05, 0.05], [0.05, 2.0, 0.05], [0.05, 0.05, 2.0]]}, {"site": "P", "mean": 3.89, "tensor": [[4.27, 0, 0], [0, 3.7, 0.51], [0, -0.51, 3.7]]}, {"site": "N", "mean": -2.49, "tensor": [[-2.71, 1.06, 0.17], [1.06, -2.71, 0.17], [0, 0, -2.04]]}, {"site": "Se", "mean": -1.52}], "infrared_active_frequencies_cm-1": [134, 207, 293, 330, 448, 563, 604, 844, 890, 1036], "permittivity_that_each_adds": [0.08, 0.6, 0.11, 0.55, 0.15, 0.71, 0.24, 0.38, 0.13, 0.78], "other_optical_frequencies_cm-1": [171, 288, 295, 296, 301, 399, 403, 423, 534, 673, 706, 728, 750, 983, 1053, 1145, 1170], "highest_polar_longitudinal_frequency_cm-1": 1173}, "structure": {"cell": {"a": 8.331}, "sites": [["Mg", "8c", 0.177, 0.177, 0.177], ["P", "12d", 0.25, 0.5, 0], ["N", "24g", 0.1436, 0.1436, 0.4202], ["Se", "2a", 0, 0, 0]], "relaxed_in": "r²SCAN", "starting_structure": "a guess, made by putting other elements into another crystal's structure, and relaxing or resizing it with learned potentials"}, "ground_state": {"method": "r²SCAN", "program": "dft", "energy_above_hull_meV_per_atom": 0, "magnetic_order": "none"}, "notes_on_the_results": {"notes": ["Of the 3.74 that the ions add to the mean permittivity, 0.78 comes from the vibration at 1036 cm⁻¹ (kinetic energy 84% N and 16% P), 0.71 from that at 563 cm⁻¹ (48% P and 48% N) and 0.60 from that at 207 cm⁻¹ (66% N, 21% Mg and 12% P). The polar vibrations' mean frequency, weighted by what each adds and taken over inverse squares, is 379 cm⁻¹. That leaves out those under 207 cm⁻¹, which together add only 0.08.", "The lowest optical vibration's kinetic energy is 71% Se and 13% Mg, and the highest one's 84% N and 16% P."]}, "run_times": {"this_property": ["r²SCAN DFPT Γ-point phonons, permittivity and Born charges with their ground state (23 atoms, 32 k-points, further k-points of its own for the field's response): 27 s on 16 vCPUs (AMD EPYC)."]}}